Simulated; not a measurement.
{"material": "Pm-3m LaPd₃(110) on I4/mmm Ca₂ZnN₂(001)", "family": "metals on semiconductors and insulators", "design": {"substrate": "Ca2ZnN2", "film": "LaPd3", "fit": 1}, "method": "One abrupt interface between two stoichiometric slabs in vacuum, at 0 K, with the film strained to the substrate. Each crystal was relaxed beforehand in r²SCAN+rVV10 in VASP. The learned potential PET-MAD ranked its faces and endings, and with D3 chose the arrangement, and but for a ferromagnet set the film's thinning and inner displacements and each slab's far face, which DFT holds as they are. r²SCAN+rVV10 in our DFT code (PAW, 480 eV, dipole correction) relaxed up to 6 Å on each side of the interface, and the same atoms of each slab alone, for up to three pairs of endings. The values are those of the pair with the highest work of separation less what its two cuts cost in the potential. Band edges are those of the unstrained bulk crystals in HSE06, plus any spin–orbit shift from r²SCAN in VASP, lined up by the atoms' potentials in each slab's middle, and followed to the interface along any field there.", "check_against_measurements": {"summary": "The barriers were compared with published measurements on 249 pairs, whatever face was measured and with a pair's two barriers related by its measured gap, and were 0.45 eV off for electrons and 0.53 for holes (root mean square), with the largest misses on wide gaps. Their differences between two substrates under one metal beat predicting none, though for electrons only narrowly without the gaps of over 5 eV, but those between two metals on one substrate didn't: they were 0.44 eV off against 0.38, though 70% of those measured at 0.2 eV or more had the right sign. The works were compared with those of 62 pairs, mostly from liquid drops on ceramics or glass and then raised by 28% (the median by which the solid metals' calculated surface energies exceed their liquids' measured surface tensions), and were 0.76 J/m² too high on average, most of all on nitrides, SiC and diamond, and their differences were worse than predicting none (1.04 against 0.54 J/m²). The dipole is unchecked. Where two metals' barriers were calculated to differ by 0.65 eV or more, the measured difference was typically a third of that, so a ranking of metals is the calculation's, and may not hold in real contacts. The 25 electron barriers that were calculated at 0.6 eV or less, with 1.5 eV or more for holes, were 0.5 eV too low on average. About a fifth of the library was added after this comparison: most of its magnets, ordered alloys and semimetals, every crystal of over 24 atoms, and those with Pr, Nd or a noble gas. Eleven electron barriers with those metals, seven of them Cr's, were then 0.77 eV off, or 0.43 without Cr on BN, which was 2.2 eV too low. Three more were stopped unfinished.", "properties": {"electron barrier": {"bar": "missed, with an error in a change of substrate of 0.63 eV, against a bar of 0.40 and 1.31 for predicting no change", "least_change_taken_as_resolved": "0.65 eV"}, "hole barrier": {"bar": "missed, with an error in a change of substrate of 0.80 eV, against a bar of 0.40 and 1.71 for predicting no change", "least_change_taken_as_resolved": "0.8 eV"}}, "failed": {"a barrier's change between two metals on one substrate": "an error of 0.44 eV, against a bar of 0.40 and 0.38 for predicting no change", "work of separation": "an error in a change of 1.04 J/m², against a bar of 0.45 and 0.54 for predicting no change"}}, "known_limit": "Against measurements of liquid metals on crystals with a gap, this method's works of separation did worse than predicting no change. They are those of ideal, clean faces, and can be many times the measured ones, above all on diamond, SiC and nitrides. Where a line on other endings gives only their values, their warnings weren't printed. Such an ending may have a field, charge in its bands, next to no gap or rearranged atoms, as about half of those in a test of junctions did. Our DFT code often warns that a k-mesh, which is shifted off Γ, lacks the crystal's symmetry. For 107 bulk crystals with that warning, the HSE06 gaps were within 0.1 eV of VASP's. Its effect on the slabs is untested.", "warnings": ["Nothing tests whether the two crystals would react, or whether this interface could be grown. Other faces, endings or oxygen contents can give very different values."], "caution": "Some of these results are doubtful; see the notes after them.", "substrate": {"formula": "Ca2ZnN2", "space_group": "I4/mmm", "lattice_lengths_A": [3.563, 3.563, 12.53], "face": "(001)", "cells_in_the_ending": 1, "outer_planes_before_relaxing": "CaN, Zn at 2.0 Å", "hse06_gap_eV": 1.6, "spin_orbit_coupling_included": true, "bare_ionisation_energy_eV": 2.53, "bare_electron_affinity_eV": 0.93}, "film": {"formula": "LaPd3", "space_group": "Pm-3m", "lattice_lengths_A": [4.184, 4.184, 4.184], "face": "(110)", "cells_in_the_ending": 1, "outer_planes_before_relaxing": "Pd₂, LaPd at 1.5 Å, Pd₂ at 3.0 Å", "bare_work_function_eV": 4.21}, "fit": "3 cells of LaPd₃(110) on 6 of Ca₂ZnN₂(001), with [1-11] along [010], in 76.2 Å² and 168 atoms; the film is strained by +4.3% and −1.7% in the plane and −0.8% along its normal", "values": {"electron_barrier_eV": 0.48, "hole_barrier_eV": 1.12, "work_of_separation_J_per_m2": 1.65, "shortest_distance_across_A": 2.11, "interface_dipole_eV": 2.8}, "standard_errors": {"work_of_separation_J_per_m2": 0.01, "electron_barrier_eV": 0.04, "hole_barrier_eV": 0.04, "interface_dipole_eV": 0.28, "shortest_distance_across_A": 0.01}, "definitions": {"electron_barrier_eV": "The substrate's conduction edge less the Fermi level.", "hole_barrier_eV": "The Fermi level less the substrate's valence edge.", "work_of_separation_J_per_m2": "The energy to part the interface into two relaxed slabs, with the film still strained.", "shortest_distance_across_A": "The shortest distance between an atom of the substrate and one of the film.", "interface_dipole_eV": "How far joining raises the film's levels against the substrate's, from where a common vacuum level puts them.", "standard_errors": "Rough allowances for tied endings, a field in a slab or charge in r²SCAN's bands. They aren't statistical, and leave out the method's own error."}, "search": ["the learned potential PET-MAD, with D3's dispersion, relaxed 30 placings of 3 pairs of endings, and has a work of separation of 1.60 J/m² for this one", "Ca₂ZnN₂ ends, before relaxing and in one cell of its face, in CaN, Zn at 2.0 Å", "LaPd₃ ends, before relaxing and in one cell of its face, in Pd₂, LaPd at 1.5 Å, Pd₂ at 3.0 Å"], "other_endings": ["in the same DFT with LaPd₃ ending in Pd, LaPd at 1.5 Å, Pd₂ at 3.0 Å, which ranks 0.01 J/m² behind: electron barrier 0.41 eV, hole barrier 1.19 eV, dipole +2.24 eV and work of separation 1.62 J/m²", "in the same DFT with LaPd₃ ending in LaPd, Pd₂ at 1.5 Å, LaPd at 3.0 Å, which ranks 0.65 J/m² behind: electron barrier 0.49 eV, hole barrier 1.11 eV, dipole +1.35 eV and work of separation 1.00 J/m²", "another pair of endings ties with the first, in this ranking or in the potential's alone, so its values could have come first"], "bonding": "shortest distance across 2.11 Å (Pd–N, the film's atom first); contacts within 1.17 times their covalent radii and 0.7 Å of both atoms' shortest: Pd–N 5.3 per nm² at 2.11–2.31 Å, La–N 2.6 per nm² at 2.58–2.59 Å, Pd–Ca 7.9 per nm² at 2.75–3.37 Å, La–Ca 1.3 per nm² at 3.79 Å", "structure": {"cell_A": [[7.127, 0.0, 0.0], [0.0, 10.69, 0.0], [0.0, 0.0, 48.0]], "symbols": "Ca N Zn N Ca Ca N Zn N Ca Ca N Zn N Ca Ca N Zn N Ca Ca N Zn N Ca Ca N Zn N Ca Ca N Zn N Ca Ca N Zn N Ca Ca N Zn N Ca Ca N Zn N Ca Ca N Zn N Ca Ca N Zn N Ca Ca N Zn N Ca Ca N Zn N Ca Ca N Zn N Ca Ca N Zn N Ca Ca N Zn N Ca Ca N Zn N Ca Ca N Zn N Ca Ca N Zn N Ca Ca N Zn N Ca Ca N Zn N Ca Ca N Zn N Ca Ca N Zn N Ca La Pd Pd Pd La Pd Pd Pd La Pd Pd Pd La Pd Pd Pd La Pd Pd Pd La Pd Pd Pd La Pd Pd Pd La Pd Pd Pd La Pd Pd Pd La Pd Pd Pd La Pd Pd Pd La Pd Pd Pd", "substrate_atoms": 120, "positions_from_the_learned_potential_A": [[0.0, 0.0, 6.55], [1.78, 1.78, 6.79], [1.78, 1.78, 8.61], [1.78, 1.78, 10.43], [0.0, 10.69, 10.64], [1.78, 1.78, 12.8], [3.56, 3.56, 13.02], [0.0, 0.0, 14.84], [0.0, 0.0, 16.67], [1.78, 1.78, 16.88], [0.0, 0.0, 19.07], [1.78, 1.78, 19.28], [1.78, 1.78, 21.11], [1.78, 1.78, 22.93], [0.0, 0.0, 23.15], [1.78, 1.78, 25.3], [3.56, 3.57, 25.51], [0.05, 0.05, 27.31], [0.06, 0.04, 29.13], [1.84, 1.77, 29.5], [0.0, 3.56, 6.55], [1.78, 5.35, 6.79], [1.78, 5.35, 8.61], [1.78, 5.34, 10.43], [0.0, 3.56, 10.64], [1.78, 5.34, 12.8], [3.56, 7.13, 13.02], [0.0, 3.56, 14.84], [0.0, 3.56, 16.67], [1.78, 5.34, 16.88], [0.0, 3.56, 19.07], [1.78, 5.34, 19.28], [1.78, 5.34, 21.11], [1.78, 5.34, 22.93], [0.0, 3.56, 23.15], [1.78, 5.35, 25.31], [3.56, 7.13, 25.54], [0.02, 3.58, 27.39], [7.1, 3.57, 29.23], [1.76, 5.36, 29.31], [0.0, 7.13, 6.55], [1.78, 8.91, 6.79], [1.78, 8.91, 8.61], [1.78, 8.91, 10.43], [0.0, 7.13, 10.64], [1.78, 8.91, 12.8], [3.56, 10.69, 13.02], [0.0, 7.13, 14.84], [0.0, 7.13, 16.67], [1.78, 8.91, 16.88], [0.0, 7.13, 19.07], [1.78, 8.91, 19.28], [1.78, 8.91, 21.11], [1.78, 8.91, 22.93], [0.0, 7.13, 23.15], [1.78, 8.9, 25.3], [3.56, 10.69, 25.51], [7.09, 7.07, 27.34], [0.03, 7.12, 29.16], [1.84, 8.88, 29.27], [3.56, 0.0, 6.55], [5.34, 1.78, 6.79], [5.35, 1.78, 8.61], [5.35, 1.78, 10.43], [3.56, 10.69, 10.64], [5.34, 1.78, 12.8], [7.13, 3.56, 13.02], [3.56, 0.0, 14.84], [3.56, 0.0, 16.67], [5.34, 1.78, 16.88], [3.56, 0.0, 19.07], [5.34, 1.78, 19.28], [5.34, 1.78, 21.11], [5.34, 1.78, 22.93], [3.56, 0.0, 23.15], [5.34, 1.78, 25.29], [0.0, 3.56, 25.57], [3.57, 10.68, 27.33], [3.64, 10.69, 29.15], [5.36, 1.77, 29.08], [3.56, 3.56, 6.55], [5.34, 5.35, 6.79], [5.35, 5.35, 8.61], [5.35, 5.34, 10.43], [3.56, 3.56, 10.64], [5.34, 5.34, 12.8], [7.13, 7.13, 13.02], [3.56, 3.56, 14.84], [3.56, 3.56, 16.67], [5.34, 5.34, 16.88], [3.56, 3.56, 19.07], [5.34, 5.34, 19.28], [5.34, 5.34, 21.11], [5.34, 5.34, 22.93], [3.56, 3.56, 23.15], [5.34, 5.34, 25.31], [7.12, 7.12, 25.53], [3.55, 3.52, 27.31], [3.56, 3.53, 29.13], [5.24, 5.32, 29.32], [3.56, 7.13, 6.55], [5.34, 8.91, 6.79], [5.35, 8.91, 8.61], [5.35, 8.91, 10.43], [3.56, 7.13, 10.64], [5.34, 8.91, 12.8], [7.13, 10.69, 13.02], [3.56, 7.13, 14.84], [3.56, 7.13, 16.67], [5.34, 8.91, 16.88], [3.56, 7.13, 19.07], [5.34, 8.91, 19.28], [5.34, 8.91, 21.11], [5.34, 8.91, 22.93], [3.56, 7.13, 23.15], [5.34, 8.91, 25.3], [0.0, 10.69, 25.51], [3.62, 7.18, 27.35], [3.57, 7.15, 29.18], [5.48, 8.97, 29.32], [1.83, 1.82, 41.45], [4.2, 0.04, 41.25], [4.16, 2.73, 40.05], [6.62, 0.91, 40.06], [4.2, 0.04, 38.47], [1.83, 1.82, 38.59], [6.59, 0.93, 37.05], [4.2, 2.71, 37.05], [1.83, 1.83, 35.54], [4.26, 0.14, 35.49], [4.24, 2.71, 33.95], [6.56, 0.96, 33.97], [4.25, 0.1, 32.24], [1.84, 1.78, 32.66], [6.84, 0.54, 31.21], [3.99, 3.02, 31.2], [4.2, 5.39, 41.45], [6.58, 3.6, 41.25], [6.54, 6.3, 40.05], [1.87, 4.47, 40.06], [6.58, 3.6, 38.47], [4.21, 5.39, 38.59], [1.84, 4.5, 37.05], [6.58, 6.28, 37.05], [4.24, 5.34, 35.53], [6.5, 3.5, 35.48], [6.59, 6.27, 34.12], [1.68, 4.57, 34.4], [6.61, 3.52, 32.04], [4.44, 5.4, 32.65], [2.0, 4.46, 31.86], [6.69, 6.64, 31.24], [6.58, 8.95, 41.45], [1.83, 7.16, 41.25], [1.79, 9.86, 40.05], [4.25, 8.04, 40.06], [1.83, 7.17, 38.47], [6.58, 8.95, 38.59], [4.21, 8.06, 37.05], [1.83, 9.84, 37.05], [6.54, 8.98, 35.56], [1.83, 7.18, 35.65], [1.93, 9.8, 34.36], [4.18, 8.09, 34.11], [1.83, 7.15, 32.78], [6.43, 8.92, 32.71], [4.05, 7.71, 31.27], [1.79, 9.8, 31.77]], "relaxed_positions_A": [[0.0, 0.0, 6.55], [1.78, 1.78, 6.79], [1.78, 1.78, 8.61], [1.78, 1.78, 10.43], [0.0, 10.69, 10.64], [1.78, 1.78, 12.8], [3.56, 3.56, 13.02], [0.0, 0.0, 14.84], [0.0, 0.0, 16.67], [1.78, 1.78, 16.88], [0.0, 0.0, 19.07], [1.78, 1.78, 19.28], [1.78, 1.78, 21.11], [1.78, 1.78, 22.93], [0.0, 0.0, 23.15], [1.79, 1.78, 25.33], [3.56, 3.57, 25.46], [0.02, 0.03, 27.25], [0.07, 0.03, 29.04], [1.81, 1.75, 29.44], [0.0, 3.56, 6.55], [1.78, 5.35, 6.79], [1.78, 5.35, 8.61], [1.78, 5.34, 10.43], [0.0, 3.56, 10.64], [1.78, 5.34, 12.8], [3.56, 7.13, 13.02], [0.0, 3.56, 14.84], [0.0, 3.56, 16.67], [1.78, 5.34, 16.88], [0.0, 3.56, 19.07], [1.78, 5.34, 19.28], [1.78, 5.34, 21.11], [1.78, 5.34, 22.93], [0.0, 3.56, 23.15], [1.79, 5.35, 25.33], [3.57, 7.12, 25.54], [0.06, 3.63, 27.51], [7.12, 3.58, 29.39], [1.86, 5.36, 29.59], [0.0, 7.13, 6.55], [1.78, 8.91, 6.79], [1.78, 8.91, 8.61], [1.78, 8.91, 10.43], [0.0, 7.13, 10.64], [1.78, 8.91, 12.8], [3.56, 10.69, 13.02], [0.0, 7.13, 14.84], [0.0, 7.13, 16.67], [1.78, 8.91, 16.88], [0.0, 7.13, 19.07], [1.78, 8.91, 19.28], [1.78, 8.91, 21.11], [1.78, 8.91, 22.93], [0.0, 7.13, 23.15], [1.78, 8.9, 25.32], [3.57, 10.69, 25.6], [7.17, 7.04, 27.33], [0.12, 7.08, 29.14], [1.86, 8.87, 29.41], [3.56, 0.0, 6.55], [5.34, 1.78, 6.79], [5.35, 1.78, 8.61], [5.35, 1.78, 10.43], [3.56, 10.69, 10.64], [5.34, 1.78, 12.8], [7.13, 3.56, 13.02], [3.56, 0.0, 14.84], [3.56, 0.0, 16.67], [5.34, 1.78, 16.88], [3.56, 0.0, 19.07], [5.34, 1.78, 19.28], [5.34, 1.78, 21.11], [5.34, 1.78, 22.93], [3.56, 0.0, 23.15], [5.35, 1.79, 25.31], [0.01, 3.57, 25.68], [3.6, 10.66, 27.42], [3.68, 10.69, 29.27], [5.37, 1.82, 29.12], [3.56, 3.56, 6.55], [5.34, 5.35, 6.79], [5.35, 5.35, 8.61], [5.35, 5.34, 10.43], [3.56, 3.56, 10.64], [5.34, 5.34, 12.8], [7.13, 7.13, 13.02], [3.56, 3.56, 14.84], [3.56, 3.56, 16.67], [5.34, 5.34, 16.88], [3.56, 3.56, 19.07], [5.34, 5.34, 19.28], [5.34, 5.34, 21.11], [5.34, 5.34, 22.93], [3.56, 3.56, 23.15], [5.35, 5.35, 25.33], [7.13, 7.12, 25.51], [3.53, 3.56, 27.26], [3.55, 3.56, 29.06], [5.24, 5.36, 29.42], [3.56, 7.13, 6.55], [5.34, 8.91, 6.79], [5.35, 8.91, 8.61], [5.35, 8.91, 10.43], [3.56, 7.13, 10.64], [5.34, 8.91, 12.8], [7.13, 10.69, 13.02], [3.56, 7.13, 14.84], [3.56, 7.13, 16.67], [5.34, 8.91, 16.88], [3.56, 7.13, 19.07], [5.34, 8.91, 19.28], [5.34, 8.91, 21.11], [5.34, 8.91, 22.93], [3.56, 7.13, 23.15], [5.36, 8.9, 25.32], [0.01, 10.69, 25.45], [3.58, 7.16, 27.37], [3.62, 7.15, 29.2], [5.53, 8.88, 29.37], [1.93, 1.93, 41.67], [4.31, 0.15, 41.46], [4.26, 2.84, 40.27], [6.73, 1.02, 40.27], [4.3, 0.15, 38.69], [1.93, 1.93, 38.8], [6.69, 1.04, 37.27], [4.3, 2.82, 37.26], [1.89, 2.03, 35.64], [4.4, 0.4, 35.58], [4.31, 2.54, 33.69], [6.57, 0.85, 33.76], [4.09, 0.1, 31.83], [1.83, 1.53, 32.62], [6.92, 0.42, 31.1], [3.64, 3.16, 31.13], [4.3, 5.5, 41.67], [6.68, 3.71, 41.46], [6.64, 6.41, 40.27], [1.97, 4.58, 40.27], [6.68, 3.71, 38.69], [4.31, 5.5, 38.8], [1.94, 4.61, 37.27], [6.68, 6.38, 37.26], [4.34, 5.35, 35.63], [6.25, 2.96, 35.43], [6.22, 6.7, 33.87], [0.6, 5.08, 35.15], [6.75, 3.46, 31.94], [4.5, 5.24, 32.55], [2.16, 4.1, 33.28], [6.76, 6.81, 31.23], [6.68, 9.06, 41.67], [1.93, 7.27, 41.46], [1.89, 9.97, 40.27], [4.35, 8.15, 40.27], [1.93, 7.28, 38.69], [6.68, 9.06, 38.8], [4.32, 8.17, 37.27], [1.93, 9.95, 37.26], [6.58, 9.15, 35.68], [1.94, 7.42, 35.87], [2.0, 10.07, 34.57], [4.07, 8.34, 34.3], [1.86, 6.89, 33.06], [6.15, 9.05, 32.67], [3.99, 7.69, 31.41], [1.61, 9.42, 32.1]], "largest_force_eV_per_A": 0.021}, "notes_on_the_results": {"warnings": ["The slab of Ca₂ZnN₂ carries a field, by which its levels are put 0.17 eV lower at the interface than in its middle. The values are less sure for that.", "The interface has rearranged, moving an atom of Pd in LaPd₃ by 1.9 Å. The work includes that, and another search could end elsewhere."]}, "run_times": ["structure search with the learned potential PET-MAD and D3 (168 atoms): 219 s on 16 vCPUs (Intel Xeon).", "r²SCAN+rVV10 potentials and edges of a bulk crystal in our DFT code (5 atoms): 7 s on 16 vCPUs (Intel Xeon).", "HSE06 band edges of a bulk crystal in our DFT code (5 atoms): 6 s on 16 vCPUs (AMD EPYC).", "r²SCAN+rVV10 relaxation of a slab in our DFT code, 6 runs (48 to 168 atoms): 42 to 675 s each on 16 vCPUs (AMD EPYC, Intel Xeon).", "r²SCAN+rVV10 single point of a slab in our DFT code, 2 runs (168 atoms): 436 to 631 s each on 60 vCPUs (AMD EPYC).", "r²SCAN+rVV10 single point of a slab in our DFT code, 4 runs (48 to 120 atoms): 76 to 206 s each on 16 vCPUs (AMD EPYC, Intel Xeon).", "r²SCAN+rVV10 relaxation of a slab in our DFT code (168 atoms): 3,053 s on 16 vCPUs (AMD EPYC).", "r²SCAN+rVV10 single point of a slab in our DFT code (168 atoms): 1,058 s on 60 vCPUs (AMD EPYC)."]}